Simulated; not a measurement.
{"formula": "Ba5Ga2Ge", "space_group": "I4/mcm", "property": "Bader charges", "method": {"name": "r²SCAN, with Bader's analysis of the density", "program": "our DFT code", "known_error": "In our tests on over 100 crystals, our DFT code's and VASP's mean charges of an element differed by 0.01 e in the median, and by about 0.3 e at most, in perchlorates, where our DFT code's match a calculation with all the electrons."}, "notes": ["A Bader charge is not an oxidation state: in a salt it's usually smaller, and in an alloy it also counts how the atoms share the space.", "Our own script averages the atoms' charges, and gives any maximum of the density on a bond between two like atoms of a non-metal or metalloid to those atoms.", "Electrons between the atoms, as in an electride, count as an atom's unless the density has a maximum there."], "caution": "The crystal's structure or ground state is in some doubt; see the notes after the results.", "values": {"mean_charges_e": {"Ba": 1.01, "Ga": -1.4, "Ge": -2.21}, "mean_basin_volumes_Å3": {"Ba": 35.4, "Ga": 40.3, "Ge": 54.6}, "electrons_outside_the_atoms_per_formula_unit": 0.02}, "structure": {"cell": {"a": 8.624, "c": 16.83}, "sites": [["Ba", "4c", 0, 0, 0], ["Ba", "16l", 0.1848, 0.6848, 0.1472], ["Ga", "8h", 0.3992, 0.8992, 0], ["Ge", "4a", 0, 0, 0.25]], "relaxed_in": "r²SCAN", "starting_structure": "a guess, made by putting other elements into a known structure and scaling its cell"}, "ground_state": {"method": "r²SCAN", "program": "our DFT code", "energy_above_hull_meV_per_atom": 32, "magnetic_order": "ferromagnetic", "kind_of_order_is_decided_in_this_method": false}, "notes_on_the_results": {"notes": ["The density has maxima away from the nuclei, whose 0.02 electrons per formula unit belong to no atom.", "The remaining notes are on the crystal's structure and ground state.", "The magnetic order is undecided, since the lowest states are too close to rank with confidence. DFT often gives a metal weak moments that the real one lacks, so this one's may not be real."]}, "run_times": {"this_property": ["Our DFT code, r²SCAN single point with Bader charges (16 atoms, 147 k-points, spin-polarised): 64 s on 16 vCPUs (AMD EPYC)."]}}